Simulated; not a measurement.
{"formula": "Ca2Pd3O8", "space_group": "R-3m", "property": "phonon spectrum", "method": {"name": "harmonic phonons by finite displacements in r²SCAN", "program": "The DFT code for the forces and phonopy 4.13 for the interpolation, with our own scripts for the force constants and sums", "known_error": "In our tests of r²SCAN on insulators without moments, the highest optical frequency at Γ, without any longitudinal shift, was typically 1.3% from the measured one (91 crystals) and the entropy at 298 K 1.2% (62), with nine in ten within about 6 and 4%, but one soft polar mode was 30% too low."}, "notes": ["The force constants are from frozen waves at 4 distinct wavevectors, on a superlattice that is at least 12 Å across.", "The LO–TO splitting is from Born charges and ε∞ found by perturbation theory with r²SCAN.", "The optical frequencies at Γ are without the shift of the longitudinal modes.", "The sums over the modes are given whether or not the crystal survives to each temperature, and leave out anharmonicity and thermal expansion.", "An instability between the calculated wavevectors could be missed, as could a weak one to a uniform strain.", "The Debye temperature is that of a Debye spectrum with the same mean frequency, and can lie far from the usual one, which rests on the sound waves.", "The dispersion's lines are in the reciprocal axes of the conventional cell, and run from Γ up to the wave that doubles the primitive cell. A point with * is interpolated, which is least sure for the lowest branches, and can make a real mode imaginary. At ζ = 0 the longitudinal modes have their shift for that direction.", "Wavevectors q are in the reciprocal axes of the conventional cell.", "The remaining notes are on the crystal's structure and ground state.", "In our tests on compounds of Rh, Ir, Pd, Pt or Au with oxygen or a halogen, the gap in r²SCAN was typically 30 to 50% narrower than HSE06's, which may itself be too wide."], "caution": "The crystal's structure or ground state is in some doubt; see the notes after the results.", "structure": {"cell": {"a": 6.118, "c": 15.475}, "sites": [["Ca", "6c", 0, 0, 0.3531], ["Pd", "9d", 0.5, 0, 0.5], ["O", "6c", 0, 0, 0.103], ["O", "18h", 0.1499, 0.8501, 0.2375]], "relaxed_in": "r²SCAN", "starting_structure": "a guess, made by putting other elements into another crystal's structure, and relaxing or resizing it with learned potentials"}, "values": {"has_imaginary_modes": false, "highest_frequency_cm-1": 667, "optical_frequencies_at_gamma_cm-1": [166, 191, 191, 214, 216, 216, 253, 256, 256, 287, 287, 305, 305, 354, 392, 392, 414, 450, 450, 479, 480, 480, 487, 487, 502, 503, 503, 522, 522, 564, 573, 573, 588, 588, 603, 615], "highest_longitudinal_frequency_at_gamma_cm-1": 665, "frequencies_at_zone_boundary_cm-1": {"q = (0, 0, 3/2)": [70, 70, 135, 151, 151, 162, 188, 188, 198, 246, 246, 265, 309, 309, 316, 316, 350, 396, 396, 439, 448, 450, 467, 471, 471, 482, 482, 497, 497, 506, 528, 528, 560, 560, 578, 611, 611, 622, 667], "q = (0, 1/2, 1)": [77, 101, 127, 168, 169, 175, 193, 199, 205, 236, 238, 247, 271, 276, 315, 322, 348, 358, 392, 420, 433, 454, 478, 482, 484, 502, 512, 516, 517, 535, 546, 546, 564, 565, 585, 595, 599, 611, 634], "q = (1/2, 0, 1/2)": [106, 109, 111, 121, 171, 179, 202, 214, 231, 234, 237, 243, 254, 274, 326, 331, 338, 354, 395, 420, 430, 461, 482, 492, 494, 498, 512, 515, 520, 529, 539, 552, 570, 572, 578, 578, 598, 607, 622]}, "dispersion_cm-1": {"(ζ, 0, 0)": {"ζ = 0": [0, 0, 0, 166, 191, 194, 214, 216, 217, 253, 256, 256, 287, 287, 305, 309, 354, 392, 393, 414, 450, 450, 479, 480, 480, 487, 488, 502, 503, 522, 522, 564, 568, 573, 573, 588, 603, 615, 641], "ζ = 3/4*": [85, 85, 122, 140, 164, 179, 189, 193, 207, 241, 249, 261, 280, 294, 318, 322, 338, 380, 396, 422, 441, 461, 464, 477, 481, 496, 501, 502, 512, 534, 536, 541, 562, 563, 574, 598, 609, 614, 641], "ζ = 3/2": [77, 101, 127, 168, 169, 175, 193, 199, 205, 236, 238, 247, 271, 276, 315, 322, 348, 358, 392, 420, 433, 454, 478, 482, 484, 502, 512, 516, 517, 535, 546, 546, 564, 565, 585, 595, 599, 611, 634]}, "(ζ, ζ, 0)": {"ζ = 0": [0, 0, 0, 166, 191, 194, 214, 216, 217, 253, 256, 256, 287, 287, 305, 309, 354, 392, 393, 414, 450, 450, 479, 480, 480, 487, 488, 502, 503, 522, 522, 564, 568, 573, 573, 588, 603, 615, 641], "ζ = 1/3*": [110, 111, 115, 154, 158, 175, 188, 204, 219, 221, 245, 263, 266, 286, 298, 328, 344, 349, 392, 423, 425, 458, 493, 494, 501, 504, 512, 515, 516, 520, 548, 553, 568, 572, 584, 586, 595, 600, 623], "ζ = 1/2": [77, 101, 127, 168, 169, 175, 193, 199, 205, 236, 238, 247, 271, 276, 315, 322, 348, 358, 392, 420, 433, 454, 478, 482, 484, 502, 512, 516, 517, 535, 546, 546, 564, 565, 585, 595, 599, 611, 634]}, "(0, 0, ζ)": {"ζ = 0": [0, 0, 0, 166, 191, 191, 214, 216, 216, 256, 256, 287, 287, 304, 305, 305, 366, 392, 392, 414, 450, 460, 479, 480, 480, 487, 487, 502, 503, 503, 522, 522, 566, 573, 573, 588, 588, 615, 665], "ζ = 3/4*": [40, 40, 89, 164, 174, 174, 200, 200, 205, 250, 250, 289, 292, 292, 319, 319, 354, 393, 393, 430, 445, 458, 472, 478, 478, 482, 482, 500, 500, 505, 526, 526, 564, 564, 572, 602, 602, 619, 666], "ζ = 3/2": [70, 70, 135, 151, 151, 162, 188, 188, 198, 246, 246, 265, 309, 309, 316, 316, 350, 396, 396, 439, 448, 450, 467, 471, 471, 482, 482, 497, 497, 506, 528, 528, 560, 560, 578, 611, 611, 622, 667]}}, "density_of_states": {"bin_width_cm-1": 40, "percent_of_modes": [0, 2, 4, 4, 8, 7, 8, 5, 6, 4, 4, 6, 15, 8, 11, 6, 1]}, "mean_frequency_cm-1": 384, "mean_frequency_by_element_cm-1": {"Ca": 238, "Pd": 265, "O": 465}, "debye_temperature_of_the_mean_frequency_K": 737, "widest_gap_cm-1": 18, "branch_groups": [{"branches": 19, "range_cm-1": [0, 396], "kinetic_energy_percent": {"Pd": 37, "O": 32, "Ca": 30}}, {"branches": 20, "range_cm-1": [414, 667], "kinetic_energy_percent": {"O": 89}}], "zero_point_energy_meV_per_atom": 71.4, "vibrational_free_energy_meV_per_atom": {"50 K": 71, "100 K": 70, "200 K": 64, "298 K": 50, "600 K": -26, "1000 K": -183}, "vibrational_entropy_J_per_K_mol_atoms": {"50 K": 0.8, "100 K": 3.2, "200 K": 10.0, "298 K": 16.5, "600 K": 31.2, "1000 K": 43.3}, "isochoric_heat_capacity_J_per_K_mol_atoms": {"50 K": 1.8, "100 K": 6.0, "200 K": 13.9, "298 K": 18.5, "600 K": 23.0, "1000 K": 24.2}, "isochoric_specific_heat_at_298_K_J_per_g_K": 0.456, "mean_on_site_force_constant_N_per_m": {"Ca": 149, "Pd": 586, "O": 220}, "rms_displacement_along_one_axis_at_298_K_Å": {"Ca": 0.078, "Pd": 0.062, "O": 0.079}, "rms_displacement_along_one_axis_at_0_K_Å": {"Ca": 0.045, "Pd": 0.03, "O": 0.052}, "rms_displacement_by_axis_at_298_K_Å": {"Ca": {"c": 0.08, "perpendicular to c": 0.076}, "Pd": {"c": 0.07, "perpendicular to c": 0.057}, "O": {"c": 0.083, "perpendicular to c": 0.077}}}, "ground_state": {"method": "r²SCAN", "program": "dft", "energy_above_hull_meV_per_atom": 0, "magnetic_order": "none"}, "notes_on_the_results": {"notes": ["The zone's boundary is listed only where a wave doubles the cell. The softest mode there has 74% of its kinetic energy on Pd and 25% on O, and moves the atoms mostly perpendicular to c.", "The remaining notes are on the crystal's structure and ground state.", "Learned potentials relaxed some other structures of this formula and put them higher, and DFT didn't calculate them, so one may still be lower."]}, "run_times": {"this_property": ["r²SCAN single point, 13 runs (13 atoms, 128 k-points): 12 to 29 s each on 4 vCPUs (AMD EPYC), summing to 5.5 min.", "r²SCAN single point, 30 runs (26 atoms, 64 k-points): 11 to 27 s each on 16 vCPUs (AMD EPYC), summing to 8.7 min.", "r²SCAN DFPT permittivity and Born charges with their ground state (13 atoms, 5×5×5 k-mesh, further k-points of its own for the field's response): 17 s on 16 vCPUs (AMD EPYC).", "phonopy, phonon spectrum and thermal properties from given force constants (13 atoms): 4 s on 4 vCPUs (AMD EPYC).", "phonopy, phonon density of states from given force constants (13 atoms): 3 s on 4 vCPUs (AMD EPYC).", "phonopy, phonon dispersion from given force constants (13 atoms): 2 s on 4 vCPUs (AMD EPYC).", "Together these used 2.8 vCPU-hours."]}}